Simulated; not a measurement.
{"material": "I4/mmm OsAl₂(101) on P-3m1 MgAl₂C₂(0001)", "family": "junctions of semiconductors and insulators", "design": {"substrate": "MgAl2C2", "film": "OsAl2", "fit": 1}, "method": "One abrupt interface between two stoichiometric slabs in vacuum, at 0 K, with the film strained to the substrate. Indices are on the axes of each space group's standard setting. Each crystal was relaxed beforehand in r²SCAN+rVV10 in VASP. The learned potential PET-MAD ranked its faces and endings, and with D3 chose the arrangement, and but for magnetic metals and some other magnets set the film's thinning and inner displacements and each slab's far face, which DFT holds as they are. r²SCAN+rVV10 in our DFT code (PAW, 480 eV, dipole correction) relaxed up to 6 Å on each side of the interface, and the same atoms of each slab alone, for up to three pairs of endings. The values are those of the pair with the highest work of separation less the cost of its two cuts, which is the potential's less what the bare slabs gain in DFT. Band edges are those of the unstrained bulk crystals in HSE06, plus any spin–orbit shift from r²SCAN in VASP, lined up by the atoms' potentials in each slab's middle, and followed to the interface along any field there.", "check_against_measurements": {"summary": "The valence offsets were compared with published measurements on 103 pairs, whatever face was measured, and the conduction offsets on 40, many of them derived from measured gaps. They were 0.91 and 0.93 eV off (root mean square). Half of the valence offsets were within 0.38 eV, but 19 missed by over 1 eV, and the worst by 3.9 eV. Sorted afterwards, those with a face that is said to be made neutral by a partly filled plane, or with a warning of a field, did no better than predicting no change, and those with a gap of over 6 eV were about 1.2 eV off. The work and the dipole are unchecked. About a fifth of the library was added after this comparison: most of its magnets, ordered alloys and semimetals, every crystal of over 24 atoms, and those with Pr, Nd or a noble gas.", "properties": {"valence offset": {"bar": "missed, with a mean error in a change of 0.92 eV, against a bar of 0.35 and 1.76 for predicting no change", "least_change_taken_as_resolved": "0.95 eV"}, "conduction offset": {"bar": "missed, with a mean error in a change of 0.70 eV, against a bar of 0.35 and 1.42 for predicting no change", "least_change_taken_as_resolved": "0.95 eV"}}}, "known_limit": "Our DFT code often warns that a k-mesh, which is shifted off Γ, lacks the crystal's symmetry. For 107 bulk crystals with that warning, the HSE06 gaps were within 0.1 eV of VASP's. Its effect on the slabs is untested.", "warnings": ["Nothing tests how far the two crystals would react in time, or whether this interface could be grown. Other faces, endings or oxygen contents can give very different values."], "caution": "Some of these results are doubtful; see the notes after them.", "substrate": {"formula": "MgAl2C2", "space_group": "P-3m1", "lattice_lengths_A": [3.366, 3.366, 5.76], "face": "(0001)", "cells_in_the_ending": 1, "outer_planes_before_relaxing": "Al, C at 0.5 Å, Mg at 2.0 Å", "on_the_relaxed_bare_face": "each element's outermost atom lies at a depth of 0.0 Å for Al, 0.4 Å for C and 2.0 Å for Mg", "hse06_gap_eV": 2.53, "r2scan_rvv10_gap_without_spin_orbit_coupling_eV": 2.13, "spin_orbit_coupling_included": false, "bare_ionisation_energy_eV": 4.26, "bare_electron_affinity_eV": 1.74}, "film": {"formula": "OsAl2", "space_group": "I4/mmm", "lattice_lengths_A": [3.149, 3.149, 8.285], "face": "(101)", "cells_in_the_ending": 1, "outer_planes_before_relaxing": "Al, Os at 1.0 Å, Al at 2.0 Å, Al at 2.9 Å", "on_the_relaxed_bare_face": "each element's outermost atom lies at a depth of 0.0 Å for Al and 1.0 Å for Os", "note": "The lattice lengths are the unstrained crystal's, and the bare levels the strained film's.", "hse06_gap_eV": 1.03, "r2scan_rvv10_gap_without_spin_orbit_coupling_eV": 0.5, "spin_orbit_coupling_included": true, "bare_ionisation_energy_eV": 4.59, "bare_electron_affinity_eV": 3.55}, "fit": "5 cells of OsAl₂(101) on 7 of MgAl₂C₂(0001), with [15-1] along [5-4-10], in 68.7 Å² and 260 atoms; the film is strained by +0.5% and −2.0% in the plane and +0.7% along its normal", "values": {"valence_offset_eV": 0.61, "conduction_offset_eV": -0.89, "work_of_separation_J_per_m2": 2.28, "shortest_distance_across_A": 2.08, "interface_dipole_eV": 0.93, "alignment": "straddling (type I), with the lower conduction edge in OsAl₂ and the higher valence edge in OsAl₂"}, "standard_errors": {}, "definitions": {"valence_offset_eV": "The film's valence edge less the substrate's.", "conduction_offset_eV": "The film's conduction edge less the substrate's.", "work_of_separation_J_per_m2": "The energy to part the interface into two relaxed slabs, with the film still strained.", "shortest_distance_across_A": "The shortest distance between an atom of the substrate and one of the film.", "interface_dipole_eV": "How far joining raises the film's levels against the substrate's, from where a common vacuum level puts them."}, "search": ["the learned potential PET-MAD, with D3's dispersion, relaxed 32 placings, and has a work of separation of 2.54 J/m² for this one", "MgAl₂C₂ ends, before relaxing and in one cell of its face, in Al, C at 0.5 Å, Mg at 2.0 Å", "OsAl₂ ends, before relaxing and in one cell of its face, in Al, Os at 1.0 Å, Al at 2.0 Å, Al at 2.9 Å"], "other_endings": [], "bonding": "shortest distance across 2.08 Å (Al–C, the film's atom first); contacts within 1.17 times their covalent radii and 0.7 Å of both atoms' shortest: Al–C 7.3 per nm² at 2.08–2.20 Å, Al–Al 17.5 per nm² at 2.48–2.72 Å, Os–Al 8.7 per nm² at 2.69–3.04 Å", "structure": {"cell_A": [[-1.683, 8.746, 0.0], [-6.732, -5.83, 0.0], [0.0, 0.0, 60.48]], "symbols": "Al C Mg C Al Al C Mg C Al Al C Mg C Al Al C Mg C Al Al C Mg C Al Al C Mg C Al Al C Mg C Al Al C Mg C Al Al C Mg C Al Al C Mg C Al Al C Mg C Al Al C Mg C Al Al C Mg C Al Al C Mg C Al Al C Mg C Al Al C Mg C Al Al C Mg C Al Al C Mg C Al Al C Mg C Al Al C Mg C Al Al C Mg C Al Al C Mg C Al Al C Mg C Al Al C Mg C Al Al C Mg C Al Al C Mg C Al Al C Mg C Al Al C Mg C Al Al Os Al Al Os Al Al Os Al Al Os Al Al Os Al Al Os Al Al Os Al Al Os Al Al Os Al Al Os Al Al Os Al Al Os Al Al Os Al Al Os Al Al Os Al Al Os Al Al Os Al Al Os Al Al Os Al Al Os Al Al Os Al Al Os Al Al Os Al Al Os Al Al Os Al Al Os Al Al Os Al Al Os Al Al Os Al Al Os Al Al Os Al Al Os Al Al Os Al Al Os Al Al Os Al Al Os Al Al Os Al Al Os Al Al Os Al Al Os Al", "substrate_atoms": 140, "positions_from_the_learned_potential_A": [[-3.37, -1.94, 7.31], [-5.05, -0.97, 7.74], [-5.05, -2.91, 9.33], [-3.37, -1.94, 10.89], [-5.05, -0.97, 11.35], [-3.37, -1.94, 13.08], [-5.05, -0.97, 13.54], [-5.05, -2.92, 15.1], [-3.37, -1.94, 16.65], [-5.05, -0.97, 17.11], [-3.37, -1.94, 18.84], [-5.05, -0.97, 19.3], [-5.05, -2.92, 20.86], [-3.37, -1.94, 22.41], [-5.05, -0.97, 22.88], [-3.38, -1.92, 24.62], [-5.07, -1.0, 25.1], [-5.04, -2.92, 26.68], [-3.27, -1.87, 28.28], [-5.03, -1.07, 28.88], [-5.05, 0.98, 7.31], [-6.73, 1.95, 7.74], [-6.73, 0.0, 9.33], [-5.05, 0.97, 10.89], [-6.73, 1.94, 11.35], [-5.05, 0.97, 13.08], [-6.73, 1.94, 13.54], [-6.73, 0.0, 15.1], [-5.05, 0.97, 16.65], [-6.73, 1.94, 17.11], [-5.05, 0.97, 18.84], [-6.73, 1.94, 19.3], [-6.73, 0.0, 20.86], [-5.05, 0.97, 22.41], [-6.73, 1.94, 22.88], [-5.05, 0.95, 24.64], [-6.72, 1.97, 25.03], [-6.73, -0.13, 26.68], [-5.18, 0.91, 28.24], [-6.87, 1.97, 28.35], [-1.68, 0.98, 7.31], [-3.37, 1.95, 7.74], [-3.37, 0.0, 9.33], [-1.68, 0.97, 10.89], [-3.37, 1.94, 11.35], [-1.68, 0.97, 13.08], [-3.37, 1.94, 13.54], [-3.37, 0.0, 15.1], [-1.68, 0.97, 16.65], [-3.37, 1.94, 17.11], [-1.68, 0.97, 18.84], [-3.37, 1.94, 19.3], [-3.37, 0.0, 20.86], [-1.68, 0.97, 22.41], [-3.37, 1.94, 22.88], [-1.72, 0.98, 24.6], [-3.39, 1.93, 25.06], [-3.37, 0.02, 26.85], [-1.69, 1.0, 28.31], [-3.58, 2.09, 28.92], [-3.37, 3.89, 7.31], [-5.05, 4.86, 7.74], [-5.05, 2.92, 9.33], [-3.37, 3.89, 10.89], [-5.05, 4.86, 11.35], [-3.37, 3.89, 13.08], [-5.05, 4.86, 13.54], [-5.05, 2.92, 15.1], [-3.37, 3.89, 16.65], [-5.05, 4.86, 17.11], [-3.37, 3.89, 18.84], [-5.05, 4.86, 19.3], [-5.05, 2.92, 20.86], [-3.37, 3.89, 22.41], [-5.05, 4.86, 22.88], [-3.34, 3.87, 24.63], [-5.04, 4.88, 25.05], [-4.97, 2.95, 26.59], [-3.32, 3.85, 27.9], [-4.77, 4.92, 28.56], [-6.73, 3.89, 7.31], [-6.73, -3.88, 7.74], [-6.73, -5.83, 9.33], [-6.73, 3.89, 10.89], [-6.73, -3.89, 11.35], [-6.73, 3.89, 13.08], [-6.73, -3.89, 13.54], [0.0, 0.0, 15.1], [-6.73, 3.89, 16.65], [-6.73, -3.89, 17.11], [-6.73, 3.89, 18.84], [-6.73, -3.89, 19.3], [0.0, 0.0, 20.86], [-6.73, 3.89, 22.41], [-6.73, -3.89, 22.88], [-6.72, 3.9, 24.61], [-6.74, -3.91, 25.1], [-0.13, 0.0, 26.48], [-6.52, 3.91, 28.24], [-6.57, -3.99, 28.87], [-6.73, -1.94, 7.31], [-1.68, 4.86, 7.74], [-1.68, 2.92, 9.33], [-6.73, -1.94, 10.89], [-1.68, 4.86, 11.35], [-6.73, -1.94, 13.08], [-1.68, 4.86, 13.54], [-1.68, 2.92, 15.1], [-6.73, -1.94, 16.65], [-1.68, 4.86, 17.11], [-6.73, -1.94, 18.84], [-1.68, 4.86, 19.3], [-1.68, 2.92, 20.86], [-6.73, -1.94, 22.41], [-1.68, 4.86, 22.88], [-6.75, -1.97, 24.62], [-1.67, 4.86, 25.0], [-1.66, 2.83, 26.84], [-6.79, -1.97, 28.29], [-1.88, 4.98, 28.66], [-1.68, 6.81, 7.31], [-1.68, -0.97, 7.74], [-3.37, 5.83, 9.33], [-1.68, 6.8, 10.89], [-1.68, -0.97, 11.35], [-1.68, 6.8, 13.08], [-1.68, -0.97, 13.54], [-3.37, 5.83, 15.1], [-1.68, 6.8, 16.65], [-1.68, -0.97, 17.11], [-1.68, 6.8, 18.84], [-1.68, -0.97, 19.3], [-3.37, 5.83, 20.86], [-1.68, 6.8, 22.41], [-1.68, -0.97, 22.88], [-1.64, 6.8, 24.6], [-1.68, -0.97, 25.03], [-3.3, 5.87, 26.5], [-1.69, 6.8, 27.79], [-1.43, -0.97, 28.72], [-4.97, -2.84, 53.17], [-4.08, 5.02, 52.16], [-6.3, 4.15, 51.22], [-3.97, 3.35, 50.3], [-5.18, 5.4, 49.21], [-5.72, -4.21, 48.25], [-5.07, 3.72, 47.27], [-4.57, -2.96, 46.27], [-3.74, 4.93, 45.27], [-6.13, 4.09, 44.3], [-5.64, -2.6, 43.3], [-4.8, 5.3, 42.3], [-5.51, -4.29, 41.34], [-4.68, 3.6, 40.34], [-4.18, -3.08, 39.34], [-3.55, 4.82, 38.37], [-5.74, 3.97, 37.37], [-5.24, -2.71, 36.37], [-4.6, 5.23, 35.4], [-5.14, -4.4, 34.44], [-4.31, 3.53, 33.39], [-4.04, -3.22, 32.42], [-6.31, -4.02, 31.54], [-5.87, 3.7, 30.41], [-3.96, 0.08, 53.17], [-1.38, -0.82, 52.16], [-3.6, -1.68, 51.22], [-2.96, 6.26, 50.3], [-2.49, -0.44, 49.21], [-4.71, -1.3, 48.25], [-4.06, 6.63, 47.27], [-3.56, -0.05, 46.27], [-1.05, -0.9, 45.27], [-3.44, -1.74, 44.3], [-4.63, 0.32, 43.3], [-2.11, -0.53, 42.3], [-4.5, -1.38, 41.34], [-3.67, 6.52, 40.34], [-3.17, -0.16, 39.34], [-2.54, 7.74, 38.37], [-3.05, -1.86, 37.37], [-4.23, 0.21, 36.37], [-1.91, -0.63, 35.39], [-4.13, -1.47, 34.44], [-3.33, 6.37, 33.3], [-2.97, -0.21, 32.44], [-5.17, -1.09, 31.56], [-2.97, -1.96, 30.45], [-2.95, 2.99, 53.17], [-7.11, -3.73, 52.16], [-2.59, 1.23, 51.22], [-0.27, 0.43, 50.3], [-1.48, 2.48, 49.21], [-3.7, 1.62, 48.25], [-1.37, 0.8, 47.27], [-2.56, 2.87, 46.27], [-6.77, -3.81, 45.27], [-2.43, 1.17, 44.3], [-3.62, 3.24, 43.3], [-1.1, 2.39, 42.3], [-3.49, 1.54, 41.34], [-0.98, 0.69, 40.34], [-2.16, 2.75, 39.34], [-6.58, -3.92, 38.37], [-2.04, 1.06, 37.37], [-3.22, 3.12, 36.37], [-0.89, 2.3, 35.41], [-3.1, 1.46, 34.44], [-0.65, 0.57, 33.4], [-1.93, 2.78, 32.38], [-4.12, 1.93, 31.53], [-1.75, 1.01, 30.43], [-7.66, 2.99, 53.17], [-5.09, 2.1, 52.16], [-7.31, 1.23, 51.22], [-4.98, 0.43, 50.3], [-6.19, 2.48, 49.21], [-1.68, 7.45, 48.25], [-6.08, 0.8, 47.27], [-7.27, 2.87, 46.27], [-4.75, 2.02, 45.27], [-7.14, 1.17, 44.3], [-6.65, -5.51, 43.3], [-5.81, 2.39, 42.3], [-1.47, 7.37, 41.34], [-5.69, 0.69, 40.34], [-6.87, 2.75, 39.34], [-4.56, 1.91, 38.37], [-6.75, 1.06, 37.37], [-7.94, 3.12, 36.37], [-5.61, 2.31, 35.4], [-7.83, 1.42, 34.41], [-5.32, 0.6, 33.39], [-6.77, 2.6, 32.46], [-2.38, 7.7, 31.41], [-5.85, 0.87, 30.31], [-1.94, 5.91, 53.17], [-6.1, -0.82, 52.16], [-1.58, 4.15, 51.22], [-5.99, -2.48, 50.3], [-7.2, -0.44, 49.21], [-2.69, 4.54, 48.25], [-7.09, -2.11, 47.27], [-1.55, 5.78, 46.27], [-5.76, -0.9, 45.27], [-1.42, 4.09, 44.3], [-2.61, 6.15, 43.3], [-6.82, -0.53, 42.3], [-2.48, 4.45, 41.34], [-6.7, -2.23, 40.34], [-1.15, 5.67, 39.34], [-5.57, -1.01, 38.37], [-1.03, 3.97, 37.37], [-2.21, 6.04, 36.37], [-6.61, -0.6, 35.41], [-2.09, 4.37, 34.4], [-6.35, -2.31, 33.41], [-7.74, -0.19, 32.25], [-3.37, 4.77, 31.31], [-7.08, -1.99, 30.35]], "relaxed_positions_A": [[-3.37, -1.94, 7.31], [-5.05, -0.97, 7.74], [-5.05, -2.91, 9.33], [-3.37, -1.94, 10.89], [-5.05, -0.97, 11.35], [-3.37, -1.94, 13.08], [-5.05, -0.97, 13.54], [-5.05, -2.92, 15.1], [-3.37, -1.94, 16.65], [-5.05, -0.97, 17.11], [-3.37, -1.94, 18.84], [-5.05, -0.97, 19.3], [-5.05, -2.92, 20.86], [-3.37, -1.94, 22.41], [-5.05, -0.97, 22.88], [-3.37, -1.93, 24.62], [-5.07, -1.0, 25.11], [-5.03, -2.95, 26.66], [-3.29, -1.92, 28.28], [-5.04, -1.14, 28.86], [-5.05, 0.98, 7.31], [-6.73, 1.95, 7.74], [-6.73, 0.0, 9.33], [-5.05, 0.97, 10.89], [-6.73, 1.94, 11.35], [-5.05, 0.97, 13.08], [-6.73, 1.94, 13.54], [-6.73, 0.0, 15.1], [-5.05, 0.97, 16.65], [-6.73, 1.94, 17.11], [-5.05, 0.97, 18.84], [-6.73, 1.94, 19.3], [-6.73, 0.0, 20.86], [-5.05, 0.97, 22.41], [-6.73, 1.94, 22.88], [-5.06, 0.95, 24.63], [-6.72, 1.96, 25.06], [-6.72, -0.17, 26.67], [-5.14, 0.89, 28.21], [-6.8, 1.96, 28.29], [-1.68, 0.98, 7.31], [-3.37, 1.95, 7.74], [-3.37, 0.0, 9.33], [-1.68, 0.97, 10.89], [-3.37, 1.94, 11.35], [-1.68, 0.97, 13.08], [-3.37, 1.94, 13.54], [-3.37, 0.0, 15.1], [-1.68, 0.97, 16.65], [-3.37, 1.94, 17.11], [-1.68, 0.97, 18.84], [-3.37, 1.94, 19.3], [-3.37, 0.0, 20.86], [-1.68, 0.97, 22.41], [-3.37, 1.94, 22.88], [-1.72, 0.98, 24.6], [-3.39, 1.94, 25.06], [-3.39, 0.01, 26.82], [-1.73, 1.0, 28.34], [-3.53, 2.1, 28.89], [-3.37, 3.89, 7.31], [-5.05, 4.86, 7.74], [-5.05, 2.92, 9.33], [-3.37, 3.89, 10.89], [-5.05, 4.86, 11.35], [-3.37, 3.89, 13.08], [-5.05, 4.86, 13.54], [-5.05, 2.92, 15.1], [-3.37, 3.89, 16.65], [-5.05, 4.86, 17.11], [-3.37, 3.89, 18.84], [-5.05, 4.86, 19.3], [-5.05, 2.92, 20.86], [-3.37, 3.89, 22.41], [-5.05, 4.86, 22.88], [-3.33, 3.88, 24.62], [-5.04, 4.87, 25.06], [-4.93, 2.96, 26.55], [-3.31, 3.87, 27.9], [-4.79, 4.89, 28.57], [-6.73, 3.89, 7.31], [-6.73, -3.88, 7.74], [-6.73, -5.83, 9.33], [-6.73, 3.89, 10.89], [-6.73, -3.89, 11.35], [-6.73, 3.89, 13.08], [-6.73, -3.89, 13.54], [0.0, 0.0, 15.1], [-6.73, 3.89, 16.65], [-6.73, -3.89, 17.11], [-6.73, 3.89, 18.84], [-6.73, -3.89, 19.3], [0.0, 0.0, 20.86], [-6.73, 3.89, 22.41], [-6.73, -3.89, 22.88], [-6.72, 3.89, 24.6], [-6.74, -3.91, 25.11], [-0.14, 0.0, 26.49], [-6.54, 3.9, 28.28], [-6.61, -4.02, 28.89], [-6.73, -1.94, 7.31], [-1.68, 4.86, 7.74], [-1.68, 2.92, 9.33], [-6.73, -1.94, 10.89], [-1.68, 4.86, 11.35], [-6.73, -1.94, 13.08], [-1.68, 4.86, 13.54], [-1.68, 2.92, 15.1], [-6.73, -1.94, 16.65], [-1.68, 4.86, 17.11], [-6.73, -1.94, 18.84], [-1.68, 4.86, 19.3], [-1.68, 2.92, 20.86], [-6.73, -1.94, 22.41], [-1.68, 4.86, 22.88], [-6.75, -1.97, 24.61], [-1.66, 4.87, 25.02], [-1.65, 2.84, 26.83], [-6.83, -1.99, 28.31], [-1.89, 4.97, 28.69], [-1.68, 6.81, 7.31], [-1.68, -0.97, 7.74], [-3.37, 5.83, 9.33], [-1.68, 6.8, 10.89], [-1.68, -0.97, 11.35], [-1.68, 6.8, 13.08], [-1.68, -0.97, 13.54], [-3.37, 5.83, 15.1], [-1.68, 6.8, 16.65], [-1.68, -0.97, 17.11], [-1.68, 6.8, 18.84], [-1.68, -0.97, 19.3], [-3.37, 5.83, 20.86], [-1.68, 6.8, 22.41], [-1.68, -0.97, 22.88], [-1.65, 6.8, 24.59], [-1.67, -0.97, 25.05], [-3.3, 5.87, 26.52], [-1.69, 6.82, 27.92], [-1.51, -0.97, 28.74], [-5.05, -2.88, 53.21], [-4.16, 4.97, 52.21], [-6.38, 4.11, 51.26], [-4.05, 3.3, 50.34], [-5.26, 5.35, 49.25], [-5.8, -4.25, 48.29], [-5.15, 3.68, 47.31], [-4.66, -3.0, 46.31], [-3.82, 4.89, 45.31], [-6.22, 4.04, 44.35], [-5.72, -2.64, 43.35], [-4.88, 5.26, 42.34], [-5.59, -4.33, 41.38], [-4.76, 3.56, 40.38], [-4.26, -3.12, 39.38], [-3.63, 4.78, 38.42], [-5.82, 3.93, 37.42], [-5.32, -2.75, 36.41], [-4.65, 5.19, 35.46], [-5.2, -4.44, 34.47], [-4.38, 3.49, 33.51], [-4.13, -3.26, 32.45], [-6.39, -4.07, 31.57], [-5.99, 3.68, 30.39], [-4.04, 0.04, 53.21], [-1.47, -0.86, 52.21], [-3.68, -1.72, 51.26], [-3.04, 6.22, 50.34], [-2.57, -0.48, 49.25], [-4.79, -1.34, 48.29], [-4.14, 6.59, 47.31], [-3.65, -0.09, 46.31], [-1.13, -0.94, 45.31], [-3.52, -1.79, 44.35], [-4.71, 0.28, 43.35], [-2.19, -0.57, 42.34], [-4.58, -1.42, 41.38], [-3.75, 6.48, 40.38], [-3.25, -0.2, 39.38], [-2.62, 7.7, 38.42], [-3.13, -1.9, 37.42], [-4.31, 0.17, 36.41], [-1.96, -0.68, 35.44], [-4.19, -1.52, 34.47], [-3.41, 6.31, 33.37], [-3.02, -0.25, 32.5], [-5.2, -1.1, 31.57], [-3.02, -2.01, 30.47], [-3.03, 2.95, 53.21], [-7.19, -3.77, 52.21], [-2.67, 1.19, 51.26], [-0.35, 0.39, 50.34], [-1.56, 2.44, 49.25], [-3.78, 1.58, 48.29], [-1.45, 0.76, 47.31], [-2.64, 2.83, 46.31], [-6.85, -3.85, 45.31], [-2.51, 1.13, 44.35], [-3.7, 3.19, 43.35], [-1.18, 2.34, 42.34], [-3.57, 1.5, 41.38], [-1.06, 0.65, 40.38], [-2.24, 2.71, 39.38], [-6.66, -3.96, 38.42], [-2.12, 1.02, 37.42], [-3.3, 3.08, 36.41], [-0.94, 2.26, 35.45], [-3.16, 1.41, 34.48], [-0.71, 0.52, 33.48], [-1.94, 2.71, 32.48], [-4.09, 1.96, 31.56], [-1.79, 0.99, 30.47], [-7.74, 2.95, 53.21], [-5.17, 2.06, 52.21], [-7.39, 1.19, 51.26], [-5.06, 0.39, 50.34], [-6.27, 2.44, 49.25], [-1.76, 7.41, 48.29], [-6.16, 0.76, 47.31], [-7.35, 2.83, 46.31], [-4.83, 1.98, 45.31], [-7.22, 1.13, 44.35], [-6.73, -5.55, 43.35], [-5.89, 2.34, 42.34], [-1.55, 7.33, 41.38], [-5.77, 0.65, 40.38], [-6.96, 2.71, 39.38], [-4.64, 1.87, 38.42], [-6.83, 1.02, 37.42], [-8.02, 3.08, 36.41], [-5.67, 2.25, 35.45], [-7.89, 1.38, 34.43], [-5.38, 0.57, 33.42], [-6.85, 2.59, 32.48], [-2.5, 7.64, 31.47], [-5.65, 0.85, 30.22], [-2.02, 5.87, 53.21], [-6.18, -0.86, 52.21], [-1.66, 4.11, 51.26], [-6.07, -2.53, 50.34], [-7.28, -0.48, 49.25], [-2.77, 4.49, 48.29], [-7.17, -2.15, 47.31], [-1.63, 5.74, 46.31], [-5.84, -0.94, 45.31], [-1.5, 4.04, 44.35], [-2.69, 6.11, 43.35], [-6.9, -0.57, 42.34], [-2.56, 4.41, 41.38], [-6.78, -2.27, 40.38], [-1.23, 5.63, 39.38], [-5.65, -1.05, 38.42], [-1.11, 3.93, 37.42], [-2.3, 6.0, 36.41], [-6.66, -0.65, 35.45], [-2.14, 4.33, 34.43], [-6.4, -2.33, 33.45], [-7.82, -0.25, 32.3], [-3.49, 4.62, 31.26], [-7.07, -2.03, 30.38]], "largest_force_eV_per_A": 0.062}, "notes_on_the_results": {"warnings": ["Alone, the slab of OsAl₂ has states deep in its gap, as a face that isn't fully reconstructed does. Its bare levels, the dipole and the work may therefore be far from a real surface's, and so may the line-up where the crystals hardly bond.", "The joined cell has next to no gap in r²SCAN, so the offsets depend on how the states there are filled."]}, "run_times": ["structure search with the learned potential PET-MAD and D3 (260 atoms): 802 s on 16 vCPUs (AMD EPYC).", "r²SCAN+rVV10 potentials and edges of a bulk crystal in our DFT code, 2 runs (3 to 5 atoms): 3 to 4 s each on 16 vCPUs (AMD EPYC).", "HSE06 band edges of a bulk crystal in our DFT code, 2 runs (3 to 5 atoms): 5 to 6 s each on 16 vCPUs (AMD EPYC).", "r²SCAN+rVV10 relaxation of a slab in our DFT code, 3 runs (120 to 260 atoms): 88 to 980 s each on 16 vCPUs (Intel Xeon).", "r²SCAN+rVV10 single point of a slab in our DFT code (260 atoms): 262 s on 60 vCPUs (Intel Xeon).", "r²SCAN+rVV10 single point of a slab in our DFT code, 2 runs (120 to 140 atoms): 126 to 197 s each on 16 vCPUs (Intel Xeon)."]}